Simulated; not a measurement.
{"series": "Paramagnetic pairs with S on a site of O in β-Ga₂O₃, at the charge +1", "what_changes": "its partner (a small v is a vacancy)", "about": "These values are gathered from the members' own records, and the series may have further members that aren't given here. A pair of members is compared in the methods that have both. The methods disagree on it if two put it in opposite orders, each by more than any stated margin, and it's otherwise too close to tell if one is within that margin. Signs are counted likewise. A percentage is null where the mean size is within the margin. Agreement between methods doesn't show that they're right.", "quantities": [{"quantity": "the principal hyperfine coupling of ⁶⁹Ga, for the shell and along the axis where it's largest in HSE06, in MHz", "methods_and_checks": ["These are calculated by DFT in VASP, in HSE06, a dielectric-dependent PBE0, r²SCAN and PBEsol, all at HSE06's static structure, with no spin–orbit coupling. Even in the hybrids, a small isotropic part can be off by tens of per cent or more for that reason, as each record's tests on radicals show. Each cell has one k-point. For the same spin density a coupling goes as 1/S. Against measured couplings, HSE06's median error in size was 7% for nuclei other than transition-metal guests' own, which passed our check, and 39% for those, which missed it: d³ and d⁵ ions were too small, and the d⁷ and d⁸ ions of Co, Ni and Cu too large."], "members": [{"member": "C_O, S = 1/2", "note": "on site 1 of O's 3 kinds (3 Ga at a mean 1.91 Å in the crystal) and site 1 of O's 3 kinds (3 Ga at a mean 1.91 Å in the crystal); never the lowest charge", "HSE06": 55.3, "DD-PBE0": 54.8, "r²SCAN": 59.3, "PBEsol": 64.1}, {"member": "In_Ga, S = 1/2", "note": "on site 1 of O's 3 kinds (3 Ga at a mean 1.91 Å in the crystal) and site 2 of Ga's 2 kinds (6 O at a mean 2.00 Å in the crystal); never the lowest charge", "HSE06": -43.4, "DD-PBE0": -43.6, "r²SCAN": -44.7, "PBEsol": -37.1}, {"member": "Li_Ga, S = 1/2", "note": "on site 1 of Ga's 2 kinds (4 O at a mean 1.84 Å in the crystal) and site 1 of O's 3 kinds (3 Ga at a mean 1.91 Å in the crystal); never the lowest charge", "HSE06": -55.3, "DD-PBE0": -55.2, "r²SCAN": -68.9, "PBEsol": -53.2}, {"member": "S_O, S = 1/2", "note": "on site 1 of O's 3 kinds (3 Ga at a mean 1.91 Å in the crystal) and site 1 of O's 3 kinds (3 Ga at a mean 1.91 Å in the crystal); never the lowest charge", "HSE06": 231.0, "DD-PBE0": 230.0, "r²SCAN": 237.0, "PBEsol": 260.0}, {"member": "v_O, S = 1/2", "note": "on site 1 of O's 3 kinds (3 Ga at a mean 1.91 Å in the crystal) and site 1 of O's 3 kinds (3 Ga at a mean 1.91 Å in the crystal); never the lowest charge", "HSE06": 2256.0, "DD-PBE0": 2269.0, "r²SCAN": 2280.0, "PBEsol": 2010.0}], "agreement": {"margin": 1.0, "all methods": {"on_each_member's_sign": {"agree": 5, "disagree": 0}, "on_each_pair's_order": {"agree": 10, "disagree": 0}}, "DD-PBE0 against HSE06": {"on_each_member's_sign": {"agree": 5, "disagree": 0}, "on_each_pair's_order": {"agree": 10, "disagree": 0}, "mean_difference": 2.28, "mean_absolute_difference_as_percent_of_the_mean_size": 0.6, "mean_absolute_difference_in_changes_between_members_as_percent_of_their_mean_size": 0.6}, "r²SCAN against HSE06": {"on_each_member's_sign": {"agree": 5, "disagree": 0}, "on_each_pair's_order": {"agree": 10, "disagree": 0}, "mean_difference": 3.82, "mean_absolute_difference_as_percent_of_the_mean_size": 1.9, "mean_absolute_difference_in_changes_between_members_as_percent_of_their_mean_size": 1.7}, "PBEsol against HSE06": {"on_each_member's_sign": {"agree": 5, "disagree": 0}, "on_each_pair's_order": {"agree": 10, "disagree": 0}, "mean_difference": -40.0, "mean_absolute_difference_as_percent_of_the_mean_size": 11.1, "mean_absolute_difference_in_changes_between_members_as_percent_of_their_mean_size": 11.4}}}, {"quantity": "the principal hyperfine coupling of ¹⁷O, for the shell and along the axis where it's largest in HSE06, in MHz", "methods_and_checks": ["These are calculated by DFT in VASP, in HSE06, a dielectric-dependent PBE0, r²SCAN and PBEsol, all at HSE06's static structure, with no spin–orbit coupling. Even in the hybrids, a small isotropic part can be off by tens of per cent or more for that reason, as each record's tests on radicals show. Each cell has one k-point. For the same spin density a coupling goes as 1/S. Against measured couplings, HSE06's median error in size was 7% for nuclei other than transition-metal guests' own, which passed our check, and 39% for those, which missed it: d³ and d⁵ ions were too small, and the d⁷ and d⁸ ions of Co, Ni and Cu too large."], "members": [{"member": "C_O, S = 1/2", "note": "on site 1 of O's 3 kinds (3 Ga at a mean 1.91 Å in the crystal) and site 1 of O's 3 kinds (3 Ga at a mean 1.91 Å in the crystal); never the lowest charge", "HSE06": -23.1, "DD-PBE0": -23.1, "r²SCAN": -24.8, "PBEsol": -22.1}, {"member": "In_Ga, S = 1/2", "note": "on site 1 of O's 3 kinds (3 Ga at a mean 1.91 Å in the crystal) and site 2 of Ga's 2 kinds (6 O at a mean 2.00 Å in the crystal); never the lowest charge", "HSE06": -217.0, "DD-PBE0": -219.0, "r²SCAN": -221.0, "PBEsol": -171.0}, {"member": "Li_Ga, S = 1/2", "note": "on site 1 of Ga's 2 kinds (4 O at a mean 1.84 Å in the crystal) and site 1 of O's 3 kinds (3 Ga at a mean 1.91 Å in the crystal); never the lowest charge", "HSE06": -66.3, "DD-PBE0": -66.9, "r²SCAN": -71.1, "PBEsol": -53.8}, {"member": "S_O, S = 1/2", "note": "on site 1 of O's 3 kinds (3 Ga at a mean 1.91 Å in the crystal) and site 1 of O's 3 kinds (3 Ga at a mean 1.91 Å in the crystal); never the lowest charge", "HSE06": -31.2, "DD-PBE0": -31.2, "r²SCAN": -34.0, "PBEsol": -32.4}, {"member": "v_O, S = 1/2", "note": "on site 1 of O's 3 kinds (3 Ga at a mean 1.91 Å in the crystal) and site 1 of O's 3 kinds (3 Ga at a mean 1.91 Å in the crystal); never the lowest charge", "HSE06": -78.9, "DD-PBE0": -79.4, "r²SCAN": -80.5, "PBEsol": -72.1}], "agreement": {"margin": 1.0, "all methods": {"on_each_member's_sign": {"agree": 5, "disagree": 0}, "on_each_pair's_order": {"agree": 10, "disagree": 0}}, "DD-PBE0 against HSE06": {"on_each_member's_sign": {"agree": 5, "disagree": 0}, "on_each_pair's_order": {"agree": 10, "disagree": 0}, "mean_difference": -0.62, "mean_absolute_difference_as_percent_of_the_mean_size": 0.7, "mean_absolute_difference_in_changes_between_members_as_percent_of_their_mean_size": 1.1}, "r²SCAN against HSE06": {"on_each_member's_sign": {"agree": 5, "disagree": 0}, "on_each_pair's_order": {"agree": 10, "disagree": 0}, "mean_difference": -2.98, "mean_absolute_difference_as_percent_of_the_mean_size": 3.6, "mean_absolute_difference_in_changes_between_members_as_percent_of_their_mean_size": 2.0}, "PBEsol against HSE06": {"on_each_member's_sign": {"agree": 5, "disagree": 0}, "on_each_pair's_order": {"agree": 10, "disagree": 0}, "mean_difference": 13.0, "mean_absolute_difference_as_percent_of_the_mean_size": 16.2, "mean_absolute_difference_in_changes_between_members_as_percent_of_their_mean_size": 24.3}}}]}